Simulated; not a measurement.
{"property": "binding of a point defect to a dislocation", "host": "Nb", "host_structure": "bcc", "dislocation": "1/2⟨111⟩ 71° mixed dislocation", "burgers_vector": "1/2⟨111⟩, 2.83 Å long", "line": "⟨111⟩", "glide_plane": "{110}", "defect": "Re in place of Nb", "series": ["Substitutes for Nb, and its vacancy, at the 1/2⟨111⟩ 71° mixed dislocation in Nb, by defect", "Re in place of Nb at the dislocations of Nb, by dislocation", "Substitutional Re at the 1/2⟨111⟩ 71° mixed dislocation in bcc elements, by host"], "definition": "The defect's energy in the perfect crystal less that at its best place found at the core, each over the same cell without it, so that a positive value means attraction. The defect is defined by the atoms added and removed, and may take any shape.", "cell": "A periodic cell of 414 atoms, 8.5 Å long along the line, has two straight dislocations of opposite sign. Each lies 19 Å from the nearest other, and the cell was strained to cancel its mean normal stresses across the line, which leaves shear stresses of up to 0.2 GPa. One dislocation takes the defect.", "method": "Plane-wave PAW DFT in our DFT code, at 0 K, with no vibrations or spin–orbit coupling. Every run has a cutoff of 330 eV (the middle of its fade, and below the program's default for many elements) and Gaussian smearing of 0.25 eV. PBEsol relaxed the structures, at its own lattice. The values in r²SCAN and RPBE are single points on those, scaled to each one's own volume. Each supercell's energy follows our DFT code's search for lower electronic states, magnetic ones included. The reference is a perfect supercell of 216 atoms with the same length along the line. Forces are under 0.02 eV/Å, with the atoms over 11 Å across the line from the defect held, on a 1×1×2 k-mesh that is shifted by a quarter step. Half-shifted meshes of 2×2×7 and 3×3×7 in the two cells, run from the same moments with no new search, change PBEsol's binding by +0.03 eV, which is added to each method's value. They also decide between places within 0.08 eV.", "search": "At the core the learned potential PET-MAD made 32 relaxations, from unlike sites and from random leaps. DFT relaxed 4 structures: the lowest of those and some sites picked for their strain or bonding. The perfect crystal was searched likewise, with 1 in DFT.", "known_errors": "This kind of calculation narrowly missed its check against measurements. r²SCAN gave 9 of 13 bindings within a factor of 1.5 (median error 18%), while H in Al, N in Fe, O in Ta and Ag in Al were 36 to 70% too weak. Differences between like cases had 13 of 16 signs right, but a median error of 53%, where 50% was allowed. That covers only the hosts Al, Fe, Ni, Cu, Ag, Ta and W. In a test with embedded-atom potentials, this cell bound a vacancy 14% more strongly in W and 15% more strongly in Fe than a cell over twice as wide. In 5 DFT repeats, a line at least half as long again changed the binding by 0.015 eV (3%) on average. In 11 random cases, a search twice as wide and from another seed changed none by over 0.03 eV (3%). On nine bindings in Al, Cu, Mo and W, eight of them in smaller cells, r²SCAN in VASP differed by 0.012 eV (2%) on average, and by at most 0.035 eV (9%). On 27 in Al, Nb and Ta it differed by 0.029 eV (4%) on average, and most for Fe, whose moments differed too: by 0.12 eV (14%) in Ta, and by 0.23 eV in Nb, where our DFT code found no binding. In 58 tests of r²SCAN, PBEsol and RPBE on small cells, these settings gave forces within 0.5% of those at 600 eV with the default cores.", "doubts": ["Some of these results are doubtful; see the notes after them."], "binding_energy_eV": {"PBEsol": -0.03, "r²SCAN": -0.03, "RPBE": -0.01}, "agreement": "At least one is within 0.03 eV of zero, so the sign is unsure. They span 0.02 eV, or 86% of their mean size.", "by_place": {"about": "PBEsol's binding at each unlike place that it relaxed, on the relaxations' mesh, plus the finer meshes' change of the best place's binding. So the other rows can be 0.1 eV off.", "columns": ["x from the core's middle (Å)", "y", "the clean site's volume (% over the crystal's)", "nearest atoms", "binding (eV)"], "rows": [[1.3, -5.3, -1.7, "14 Nb at 2.69–3.28 Å", -0.03], [14.1, 0.1, -0.1, "14 Nb at 2.77–3.27 Å", -0.02, "between the dislocations"], [1.2, -0.7, -4.1, "10 Nb at 2.52–3.13 Å", -0.04], [1.8, 2.0, 10.0, "11 Nb at 2.66–3.32 Å", -0.61]]}, "structures_in_PBEsol": {"about": "Of the main states. Atoms are given in Å from the guest, with z along the line, and at the core y normal to {110}. The crystal's nearest neighbours are 2.83 Å apart. A Löwdin charge depends on its basis, and suits only a comparison of the two places.", "clean_core": {"atoms_unlike_the_crystal's_by_common_neighbour_analysis_in_2.83_ang_of_line": {"other": 4}}, "at_the_core": {"ang_from_the_core's_middle": 5.5, "side": "the extra half-plane's (compressed)", "clean_site's_Voronoi_volume_percent_over_the_crystal's": -1.7, "nearest_atoms": "14 Nb at 2.69–3.28 Å", "ang_off_its_site": 0.01, "host_atoms_that_moved_over_0.3_bonds": 0, "Lowdin_charge_e": 0.17, "moment_added_to_the_cell_muB": 0.0, "atoms": ["Re 0.00 0.00 0.00", "Nb 2.54 0.14 0.89", "Nb -2.56 -0.02 -0.91", "Nb -1.28 2.25 0.94", "Nb 1.29 -2.26 -0.92", "Nb 0.00 0.00 -2.79", "Nb 0.00 0.00 2.79", "Nb -1.26 -2.33 0.95", "Nb 1.25 2.38 -0.99", "Nb 2.57 0.14 -1.93", "Nb -2.59 -0.02 1.91", "Nb -1.30 2.28 -1.88", "Nb 1.31 -2.30 1.89", "Nb -1.28 -2.37 -1.87", "Nb 1.27 2.41 1.83"]}, "in_the_perfect_crystal": {"nearest_atoms": "14 Nb at 2.78–3.27 Å", "ang_off_its_site": 0.0, "host_atoms_that_moved_over_0.3_bonds": 0, "Lowdin_charge_e": 0.16, "moment_added_to_the_cell_muB": 0.0, "atoms": ["Re 0.00 0.00 0.00", "Nb -1.31 -2.27 0.93", "Nb 1.31 2.27 -0.93", "Nb -2.62 0.00 -0.93", "Nb -1.31 2.27 0.93", "Nb 2.62 0.00 0.93", "Nb 1.31 -2.27 -0.93", "Nb 0.00 0.00 2.78", "Nb 0.00 0.00 -2.78", "Nb -1.33 -2.31 -1.89", "Nb 1.33 2.31 1.89", "Nb 1.33 -2.31 1.89", "Nb -1.33 2.31 -1.89", "Nb -2.66 0.00 1.89", "Nb 2.67 0.00 -1.89"]}}, "notes_on_the_results": {"doubts": ["The defect is hardly bound or is repelled, so the value is only that of the best place tried, 6 Å from the core's middle, and would tend to zero farther out."]}, "run_times": ["PBEsol relaxation of the host alone in the dipole's cell, with a search for lower electronic states, in our DFT code (414 atoms): 89 s on one H100.", "a search of a defect's sites and shapes, with the learned potential PET-MAD, 2 runs (216 to 414 atoms): 74 to 116 s each on 16 vCPUs (AMD EPYC, AMD EPYC 9755).", "PBEsol relaxation of the defect in the dipole's cell, with a search for lower electronic states, in our DFT code, 4 runs (414 atoms): 86 to 102 s each on one H100.", "PBEsol single point of the host alone in the dipole's cell, on a finer mesh, in our DFT code (414 atoms): 35 s on one H100.", "PBEsol single point of the defect in the dipole's cell, on a finer mesh, in our DFT code, 2 runs (414 atoms): 31 to 34 s each on one H100.", "r²SCAN single point of the defect in the dipole's cell, with a search for lower electronic states, in our DFT code (414 atoms): 139 s on one H100.", "r²SCAN single point of the host alone in the dipole's cell, with a search for lower electronic states, in our DFT code (414 atoms): 125 s on one H100.", "RPBE single point of the defect in the dipole's cell, with a search for lower electronic states, in our DFT code (414 atoms): 74 s on one H100.", "RPBE single point of the host alone in the dipole's cell, with a search for lower electronic states, in our DFT code (414 atoms): 71 s on one H100.", "PBEsol relaxation of the host alone in the perfect supercell, with a search for lower electronic states, in our DFT code (216 atoms): 707 s on 16 vCPUs (AMD EPYC).", "PBEsol relaxation of the defect in the perfect supercell, with a search for lower electronic states, in our DFT code (216 atoms): 31 s on one H100.", "PBEsol single point of the host alone in the perfect supercell, on a finer mesh, in our DFT code (216 atoms): 22 s on one H200.", "PBEsol single point of the defect in the perfect supercell, on a finer mesh, in our DFT code (216 atoms): 20 s on one H100.", "r²SCAN single point of the defect in the perfect supercell, with a search for lower electronic states, in our DFT code (216 atoms): 42 s on one H100.", "r²SCAN single point of the host alone in the perfect supercell, with a search for lower electronic states, in our DFT code (216 atoms): 1,597 s on 16 vCPUs (AMD EPYC).", "RPBE single point of the defect in the perfect supercell, with a search for lower electronic states, in our DFT code (216 atoms): 26 s on one H100.", "RPBE single point of the host alone in the perfect supercell, with a search for lower electronic states, in our DFT code (216 atoms): 891 s on 16 vCPUs (AMD EPYC)."]}